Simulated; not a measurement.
{"series": "Diffusion of Mo along grain boundaries of W (bcc)", "what_changes": "the boundary", "about": "These values are gathered from the members' own records, and the series may have further members that aren't given here. A pair of members is compared in the methods that have both. The methods disagree on it if two put it in opposite orders, each by more than any stated margin, and it's otherwise too close to tell if one is within that margin. Signs are counted likewise. A percentage is null where the mean size is within the margin. Agreement between methods doesn't show that they're right.", "quantities": [{"quantity": "activation energy in the easiest direction, in eV", "methods_and_checks": ["r²SCAN forms and saddles in the DFT code, from a learned potential's search, with the other methods as single points on those structures, scaled to their own lattices. They're at 0 K, with one defect in a small periodic cell. Each activation energy counts from the lowest state in its own cell, so a boundary that binds the mover can have a higher one than the crystal and still carry more. H, B, C, N and O were made to travel only as interstitials. This sort missed its lab check, of activation energies in metals. Differences between guests in one metal were off by 0.41 eV, or 148% of their measured size. Differences between metals' self-diffusion were off by 0.50 eV, or 54% of their measured size. Most guests' measurements are of the triple product, which includes segregation, and were compared with the route's top over the guest in the perfect crystal. The median of three of our higher-energy boundaries stood for a polycrystal. Each was taken in its easiest direction, though a real polycrystal needs the harder ones too."], "members": [{"member": "Σ3 (112)[1-10] symmetric tilt boundary", "r²SCAN": 4.67, "PBEsol": 4.43, "RPBE": 4.19}, {"member": "Σ5 (310)[001] symmetric tilt boundary", "r²SCAN": 3.84, "PBEsol": 3.59, "RPBE": 3.49}, {"member": "Σ3 (111)[1-10] symmetric tilt boundary", "r²SCAN": 2.26, "PBEsol": 2.09, "RPBE": 2.0}, {"member": "Σ9 (114)[1-10] symmetric tilt boundary", "r²SCAN": 2.75, "PBEsol": 2.67, "RPBE": 2.62}, {"member": "Σ5 (210)[001] symmetric tilt boundary", "note": "For Mo in place of W, with one W vacancy, at the boundary: in this narrow cell it can travel through its periodic image, by a closed row of displaced atoms or by leaving a part of itself behind, which is no lone defect's route. Such forms, and the hops whose proposed paths do so, were set aside. For Mo as an interstitial, or on a site beside an interstitial W atom, at the boundary: in this narrow cell it can travel through its periodic image, by a closed row of displaced atoms or by leaving a part of itself behind, which is no lone defect's route. Such forms, and the hops whose proposed paths do so, were set aside. ", "r²SCAN": 3.11, "PBEsol": 3.08, "RPBE": 2.94}], "agreement": {"margin": 0.05, "all methods": {"on_each_member's_sign": {"agree": 5, "disagree": 0}, "on_each_pair's_order": {"agree": 10, "disagree": 0}}, "PBEsol against r²SCAN": {"on_each_member's_sign": {"agree": 5, "disagree": 0}, "on_each_pair's_order": {"agree": 10, "disagree": 0}, "mean_difference": -0.154, "mean_absolute_difference_as_percent_of_the_mean_size": 4.6, "mean_absolute_difference_in_changes_between_members_as_percent_of_their_mean_size": 10.2}, "RPBE against r²SCAN": {"on_each_member's_sign": {"agree": 5, "disagree": 0}, "on_each_pair's_order": {"agree": 10, "disagree": 0}, "mean_difference": -0.278, "mean_absolute_difference_as_percent_of_the_mean_size": 8.4, "mean_absolute_difference_in_changes_between_members_as_percent_of_their_mean_size": 14.9}}}, {"quantity": "segregation energy of the lowest state, in eV (negative where it's bound)", "methods_and_checks": ["r²SCAN forms and saddles in the DFT code, from a learned potential's search, with the other methods as single points on those structures, scaled to their own lattices. They're at 0 K, with one defect in a small periodic cell. Each activation energy counts from the lowest state in its own cell, so a boundary that binds the mover can have a higher one than the crystal and still carry more. H, B, C, N and O were made to travel only as interstitials. This sort missed its lab check, of activation energies in metals. Differences between guests in one metal were off by 0.41 eV, or 148% of their measured size. Differences between metals' self-diffusion were off by 0.50 eV, or 54% of their measured size. Most guests' measurements are of the triple product, which includes segregation, and were compared with the route's top over the guest in the perfect crystal. The median of three of our higher-energy boundaries stood for a polycrystal. Each was taken in its easiest direction, though a real polycrystal needs the harder ones too."], "members": [{"member": "Σ3 (112)[1-10] symmetric tilt boundary", "r²SCAN": -0.05, "PBEsol": -0.04, "RPBE": -0.04}, {"member": "Σ5 (310)[001] symmetric tilt boundary", "r²SCAN": -0.11, "PBEsol": -0.1, "RPBE": -0.1}, {"member": "Σ3 (111)[1-10] symmetric tilt boundary", "r²SCAN": -0.13, "PBEsol": -0.11, "RPBE": -0.11}, {"member": "Σ9 (114)[1-10] symmetric tilt boundary", "r²SCAN": -0.2, "PBEsol": -0.16, "RPBE": -0.18}, {"member": "Σ5 (210)[001] symmetric tilt boundary", "note": "For Mo in place of W, with one W vacancy, at the boundary: in this narrow cell it can travel through its periodic image, by a closed row of displaced atoms or by leaving a part of itself behind, which is no lone defect's route. Such forms, and the hops whose proposed paths do so, were set aside. For Mo as an interstitial, or on a site beside an interstitial W atom, at the boundary: in this narrow cell it can travel through its periodic image, by a closed row of displaced atoms or by leaving a part of itself behind, which is no lone defect's route. Such forms, and the hops whose proposed paths do so, were set aside. ", "r²SCAN": -0.23, "PBEsol": -0.21, "RPBE": -0.2}], "agreement": {"margin": 0.05, "all methods": {"on_each_member's_sign": {"agree": 4, "disagree": 0, "too_close_to_tell": 1}, "on_each_pair's_order": {"agree": 7, "disagree": 0, "too_close_to_tell": 3}}, "PBEsol against r²SCAN": {"on_each_member's_sign": {"agree": 4, "disagree": 0, "too_close_to_tell": 1}, "on_each_pair's_order": {"agree": 7, "disagree": 0, "too_close_to_tell": 3}, "mean_difference": 0.02, "mean_absolute_difference_as_percent_of_the_mean_size": 13.9, "mean_absolute_difference_in_changes_between_members_as_percent_of_their_mean_size": 15.6}, "RPBE against r²SCAN": {"on_each_member's_sign": {"agree": 4, "disagree": 0, "too_close_to_tell": 1}, "on_each_pair's_order": {"agree": 8, "disagree": 0, "too_close_to_tell": 2}, "mean_difference": 0.018, "mean_absolute_difference_as_percent_of_the_mean_size": 12.5, "mean_absolute_difference_in_changes_between_members_as_percent_of_their_mean_size": 11.1}}}, {"quantity": "activation energy in the easiest direction less the perfect crystal's, in eV", "methods_and_checks": ["r²SCAN forms and saddles in the DFT code, from a learned potential's search, with the other methods as single points on those structures, scaled to their own lattices. They're at 0 K, with one defect in a small periodic cell. Each activation energy counts from the lowest state in its own cell, so a boundary that binds the mover can have a higher one than the crystal and still carry more. H, B, C, N and O were made to travel only as interstitials. This sort missed its lab check, of activation energies in metals. Differences between guests in one metal were off by 0.41 eV, or 148% of their measured size. Differences between metals' self-diffusion were off by 0.50 eV, or 54% of their measured size. Most guests' measurements are of the triple product, which includes segregation, and were compared with the route's top over the guest in the perfect crystal. The median of three of our higher-energy boundaries stood for a polycrystal. Each was taken in its easiest direction, though a real polycrystal needs the harder ones too."], "members": [{"member": "Σ3 (112)[1-10] symmetric tilt boundary", "r²SCAN": -0.76, "PBEsol": -0.67, "RPBE": -0.64}, {"member": "Σ5 (310)[001] symmetric tilt boundary", "r²SCAN": -1.59, "PBEsol": -1.51, "RPBE": -1.33}, {"member": "Σ3 (111)[1-10] symmetric tilt boundary", "r²SCAN": -3.17, "PBEsol": -3.01, "RPBE": -2.82}, {"member": "Σ9 (114)[1-10] symmetric tilt boundary", "r²SCAN": -2.67, "PBEsol": -2.43, "RPBE": -2.2}, {"member": "Σ5 (210)[001] symmetric tilt boundary", "note": "For Mo in place of W, with one W vacancy, at the boundary: in this narrow cell it can travel through its periodic image, by a closed row of displaced atoms or by leaving a part of itself behind, which is no lone defect's route. Such forms, and the hops whose proposed paths do so, were set aside. For Mo as an interstitial, or on a site beside an interstitial W atom, at the boundary: in this narrow cell it can travel through its periodic image, by a closed row of displaced atoms or by leaving a part of itself behind, which is no lone defect's route. Such forms, and the hops whose proposed paths do so, were set aside. ", "r²SCAN": -2.32, "PBEsol": -2.02, "RPBE": -1.88}], "agreement": {"margin": 0.05, "all methods": {"on_each_member's_sign": {"agree": 5, "disagree": 0}, "on_each_pair's_order": {"agree": 10, "disagree": 0}}, "PBEsol against r²SCAN": {"on_each_member's_sign": {"agree": 5, "disagree": 0}, "on_each_pair's_order": {"agree": 10, "disagree": 0}, "mean_difference": 0.174, "mean_absolute_difference_as_percent_of_the_mean_size": 8.3, "mean_absolute_difference_in_changes_between_members_as_percent_of_their_mean_size": 10.0}, "RPBE against r²SCAN": {"on_each_member's_sign": {"agree": 5, "disagree": 0}, "on_each_pair's_order": {"agree": 10, "disagree": 0}, "mean_difference": 0.328, "mean_absolute_difference_as_percent_of_the_mean_size": 15.6, "mean_absolute_difference_in_changes_between_members_as_percent_of_their_mean_size": 14.9}}}, {"quantity": "activation energy of that mover's dilute flux in the easiest direction less the perfect crystal's, in eV (with the segregation energy counted)", "methods_and_checks": ["r²SCAN forms and saddles in the DFT code, from a learned potential's search, with the other methods as single points on those structures, scaled to their own lattices. They're at 0 K, with one defect in a small periodic cell. Each activation energy counts from the lowest state in its own cell, so a boundary that binds the mover can have a higher one than the crystal and still carry more. H, B, C, N and O were made to travel only as interstitials. This sort missed its lab check, of activation energies in metals. Differences between guests in one metal were off by 0.41 eV, or 148% of their measured size. Differences between metals' self-diffusion were off by 0.50 eV, or 54% of their measured size. Most guests' measurements are of the triple product, which includes segregation, and were compared with the route's top over the guest in the perfect crystal. The median of three of our higher-energy boundaries stood for a polycrystal. Each was taken in its easiest direction, though a real polycrystal needs the harder ones too."], "members": [{"member": "Σ3 (112)[1-10] symmetric tilt boundary", "r²SCAN": -0.81, "PBEsol": -0.71, "RPBE": -0.67}, {"member": "Σ5 (310)[001] symmetric tilt boundary", "r²SCAN": -1.7, "PBEsol": -1.61, "RPBE": -1.43}, {"member": "Σ3 (111)[1-10] symmetric tilt boundary", "r²SCAN": -3.3, "PBEsol": -3.12, "RPBE": -2.94}, {"member": "Σ9 (114)[1-10] symmetric tilt boundary", "r²SCAN": -2.87, "PBEsol": -2.58, "RPBE": -2.38}, {"member": "Σ5 (210)[001] symmetric tilt boundary", "note": "For Mo in place of W, with one W vacancy, at the boundary: in this narrow cell it can travel through its periodic image, by a closed row of displaced atoms or by leaving a part of itself behind, which is no lone defect's route. Such forms, and the hops whose proposed paths do so, were set aside. For Mo as an interstitial, or on a site beside an interstitial W atom, at the boundary: in this narrow cell it can travel through its periodic image, by a closed row of displaced atoms or by leaving a part of itself behind, which is no lone defect's route. Such forms, and the hops whose proposed paths do so, were set aside. ", "r²SCAN": -2.54, "PBEsol": -2.22, "RPBE": -2.08}], "agreement": {"margin": 0.05, "all methods": {"on_each_member's_sign": {"agree": 5, "disagree": 0}, "on_each_pair's_order": {"agree": 10, "disagree": 0}}, "PBEsol against r²SCAN": {"on_each_member's_sign": {"agree": 5, "disagree": 0}, "on_each_pair's_order": {"agree": 10, "disagree": 0}, "mean_difference": 0.196, "mean_absolute_difference_as_percent_of_the_mean_size": 8.7, "mean_absolute_difference_in_changes_between_members_as_percent_of_their_mean_size": 10.6}, "RPBE against r²SCAN": {"on_each_member's_sign": {"agree": 5, "disagree": 0}, "on_each_pair's_order": {"agree": 10, "disagree": 0}, "mean_difference": 0.344, "mean_absolute_difference_as_percent_of_the_mean_size": 15.3, "mean_absolute_difference_in_changes_between_members_as_percent_of_their_mean_size": 14.5}}}]}